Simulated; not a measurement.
{"material": "Fm-3m NbC(100) on P-4m2 InGaP₂(112) [zincblende (110)]", "family": "metals on semiconductors and insulators", "design": {"substrate": "InGaP2", "film": "NbC", "fit": 1}, "method": "One abrupt interface between two stoichiometric slabs in vacuum, at 0 K, with the film strained to the substrate. Indices are on the axes of each space group's standard setting. Each crystal was relaxed beforehand in r²SCAN+rVV10 in VASP. The learned potential PET-MAD ranked its faces and endings, and with D3 chose the arrangement, and but for magnetic metals and some other magnets set the film's thinning and inner displacements and each slab's far face, which DFT holds as they are. r²SCAN+rVV10 in our DFT code (PAW, 480 eV, dipole correction) relaxed up to 6 Å on each side of the interface, and the same atoms of each slab alone, for up to three pairs of endings. The values are those of the pair with the highest work of separation less the cost of its two cuts, which is the potential's less what the bare slabs gain in DFT. Band edges are those of the unstrained bulk crystals in HSE06, plus any spin–orbit shift from r²SCAN in VASP, lined up by the atoms' potentials in each slab's middle, and followed to the interface along any field there.", "check_against_measurements": {"summary": "The barriers were compared with published measurements on 249 pairs, whatever face was measured and with a pair's two barriers related by its measured gap, and were 0.45 eV off for electrons and 0.53 for holes (root mean square), with the largest misses on wide gaps. Their differences between two substrates under one metal beat predicting none, though for electrons only narrowly without the gaps of over 5 eV, but those between two metals on one substrate didn't: they were 0.44 eV off against 0.38, though 70% of those measured at 0.2 eV or more had the right sign. The works were compared with those of 62 pairs, mostly from liquid drops on ceramics or glass and then raised by 28% (the median by which the solid metals' calculated surface energies exceed their liquids' measured surface tensions), and were 0.76 J/m² too high on average, most of all on nitrides, SiC and diamond, and their differences were worse than predicting none (1.04 against 0.54 J/m²). The dipole is unchecked. Where two metals' barriers were calculated to differ by 0.65 eV or more, the measured difference was typically a third of that, so a ranking of metals is the calculation's, and may not hold in real contacts. The 25 electron barriers that were calculated at 0.6 eV or less, with 1.5 eV or more for holes, were 0.5 eV too low on average. About a fifth of the library was added after this comparison: most of its magnets, ordered alloys and semimetals, every crystal of over 24 atoms, and those with Pr, Nd or a noble gas. Eleven electron barriers with those metals, seven of them Cr's, were then 0.77 eV off, or 0.43 without Cr on BN, which was 2.2 eV too low. Three more were stopped unfinished.", "properties": {"electron barrier": {"bar": "missed, with an error in a change of substrate of 0.63 eV, against a bar of 0.40 and 1.31 for predicting no change", "least_change_taken_as_resolved": "0.65 eV"}, "hole barrier": {"bar": "missed, with an error in a change of substrate of 0.80 eV, against a bar of 0.40 and 1.71 for predicting no change", "least_change_taken_as_resolved": "0.8 eV"}}, "failed": {"a barrier's change between two metals on one substrate": "an error of 0.44 eV, against a bar of 0.40 and 0.38 for predicting no change", "work of separation": "an error in a change of 1.04 J/m², against a bar of 0.45 and 0.54 for predicting no change"}}, "warnings": ["InGaP₂ is a small ordered cell, which stands for a crystal whose mixed atoms are usually disordered. Its gap and band edges may differ from a random one's by a few tenths of an eV.", "Nothing tests how far the two crystals would react in time, or whether this interface could be grown. Other faces, endings or oxygen contents can give very different values."], "caution": "Some of these results are doubtful; see the notes after them.", "substrate": {"formula": "InGaP2", "space_group": "P-4m2", "lattice_lengths_A": [3.985, 3.985, 5.709], "face": "(112)", "cells_in_the_ending": 1, "outer_planes_before_relaxing": "InGaP₂, InGaP₂ at 2.1 Å", "on_the_relaxed_bare_face": "each element's outermost atom lies at a depth of 0.0 Å for P, 0.7 Å for In and 0.8 Å for Ga", "hse06_gap_eV": 1.78, "r2scan_rvv10_gap_without_spin_orbit_coupling_eV": 1.39, "spin_orbit_coupling_included": true, "bare_ionisation_energy_eV": 5.57, "bare_electron_affinity_eV": 3.79}, "film": {"formula": "NbC", "space_group": "Fm-3m", "lattice_lengths_A": [4.475, 4.475, 4.475], "face": "(100)", "cells_in_the_ending": 1, "outer_planes_before_relaxing": "NbC, NbC at 2.2 Å", "on_the_relaxed_bare_face": "each element's outermost atom lies at a depth of 0.0 Å for C and 0.2 Å for Nb", "note": "The lattice lengths are the unstrained crystal's, and the bare levels the strained film's.", "bare_work_function_eV": 3.75}, "fit": "9 cells of NbC(100) on 2 of InGaP₂(112), with [011] along [20-1], in 90.4 Å² and 196 atoms; the film is strained by +3.3% and −2.9% in the plane and +0.1% along its normal", "values": {"electron_barrier_eV": 0.93, "hole_barrier_eV": 0.85, "work_of_separation_J_per_m2": 0.87, "shortest_distance_across_A": 2.65, "interface_dipole_eV": -0.96}, "standard_errors": {}, "definitions": {"electron_barrier_eV": "The substrate's conduction edge less the Fermi level.", "hole_barrier_eV": "The Fermi level less the substrate's valence edge.", "work_of_separation_J_per_m2": "The energy to part the interface into two relaxed slabs, with the film still strained.", "shortest_distance_across_A": "The shortest distance between an atom of the substrate and one of the film.", "interface_dipole_eV": "How far joining raises the film's levels against the substrate's, from where a common vacuum level puts them."}, "search": ["the learned potential PET-MAD, with D3's dispersion, relaxed 32 placings, and has a work of separation of 0.89 J/m² for this one", "InGaP₂ ends, before relaxing and in one cell of its face, in InGaP₂, InGaP₂ at 2.1 Å", "NbC ends, before relaxing and in one cell of its face, in NbC, NbC at 2.2 Å", "InGaP₂'s indices are on its ordered cell's axes, and its (112) is the (110) face of its parent zincblende"], "other_endings": [], "bonding": "shortest distance across 2.65 Å (Nb–P, the film's atom first); contacts within 1.17 times their covalent radii and 0.7 Å of both atoms' shortest: Nb–P 5.5 per nm² at 2.65–2.97 Å, Nb–In 2.2 per nm² at 2.93–3.09 Å, Nb–Ga 1.1 per nm² at 3.00 Å", "structure": {"cell_A": [[5.635, 8.022, 0.0], [-5.635, 8.022, 0.0], [0.0, 0.0, 48.0]], "symbols": "P In Ga P P In Ga P P In Ga P P In Ga P P In Ga P P In Ga P P In Ga P P In Ga P P In Ga P P In Ga P P In Ga P P In Ga P P In Ga P P In Ga P P In Ga P P In Ga P P In Ga P P In Ga P P In Ga P P In Ga P P In Ga P P In Ga P Nb C Nb C Nb C Nb C Nb C Nb C Nb C Nb C Nb C Nb C Nb C Nb C Nb C Nb C Nb C Nb C Nb C Nb C Nb C Nb C Nb C Nb C Nb C Nb C Nb C Nb C Nb C Nb C Nb C Nb C Nb C Nb C Nb C Nb C Nb C Nb C Nb C Nb C Nb C Nb C Nb C Nb C Nb C Nb C Nb C Nb C Nb C Nb C Nb C Nb C Nb C Nb C Nb C Nb C", "substrate_atoms": 88, "positions_from_the_learned_potential_A": [[-1.46, 9.68, 6.94], [-0.38, 3.82, 7.6], [-0.4, 7.75, 7.66], [3.95, 5.89, 7.09], [1.4, 7.71, 9.16], [-2.82, 9.8, 9.11], [2.81, 5.79, 9.19], [1.41, 3.87, 9.33], [-1.42, 13.75, 11.14], [-0.02, 7.84, 11.26], [-0.02, 3.8, 11.26], [-1.45, 9.91, 11.29], [1.41, 3.74, 13.15], [2.82, 5.83, 13.24], [-2.82, 9.84, 13.24], [1.41, 7.92, 13.32], [-1.41, 9.78, 15.16], [-0.0, 3.85, 15.24], [-0.0, 7.86, 15.24], [-1.41, 13.97, 15.33], [1.41, 7.8, 17.16], [-2.82, 9.9, 17.25], [2.82, 5.89, 17.25], [1.41, 3.97, 17.33], [-1.41, 13.85, 19.17], [0.0, 7.92, 19.25], [-0.0, 3.91, 19.25], [-1.41, 10.01, 19.34], [1.41, 3.85, 21.17], [2.82, 5.94, 21.26], [-2.82, 9.95, 21.26], [-4.23, 8.03, 21.34], [-1.44, 9.89, 23.18], [-0.0, 3.96, 23.25], [-0.05, 7.98, 23.21], [-1.38, 14.04, 23.33], [1.42, 7.88, 25.05], [-2.84, 9.96, 25.29], [2.78, 6.0, 25.18], [1.43, 4.05, 25.35], [3.95, 5.95, 27.21], [-0.07, 15.86, 27.3], [-0.24, 4.05, 26.99], [-1.31, 10.08, 27.25], [4.18, 9.68, 6.94], [-0.38, 11.84, 7.6], [5.23, 7.75, 7.66], [-1.68, 5.89, 7.09], [-4.23, 7.71, 9.16], [2.82, 9.8, 9.11], [-2.83, 5.79, 9.19], [1.41, 11.9, 9.33], [-1.42, 5.73, 11.14], [-0.02, 15.86, 11.26], [-0.02, 11.82, 11.26], [4.18, 9.91, 11.29], [1.41, 11.76, 13.15], [-2.82, 5.83, 13.24], [2.82, 9.84, 13.24], [-4.23, 7.92, 13.32], [4.23, 9.78, 15.16], [0.0, 11.88, 15.24], [-0.0, 15.89, 15.24], [-1.41, 5.95, 15.33], [-4.23, 7.8, 17.16], [2.82, 9.9, 17.25], [-2.82, 5.89, 17.25], [1.41, 11.99, 17.33], [-1.41, 5.83, 19.17], [-0.0, 15.94, 19.25], [-0.0, 11.93, 19.25], [4.23, 10.01, 19.34], [1.41, 11.87, 21.17], [-2.82, 5.94, 21.26], [2.82, 9.95, 21.26], [1.41, 8.03, 21.34], [4.23, 9.89, 23.18], [0.03, 11.94, 23.27], [-0.01, 15.98, 23.26], [-1.43, 6.05, 23.36], [-4.26, 7.89, 25.21], [2.84, 9.93, 25.29], [-2.83, 5.99, 25.29], [1.46, 12.07, 25.38], [-1.43, 6.0, 27.2], [0.14, 7.99, 27.18], [-0.25, 12.11, 26.99], [-1.48, 2.15, 27.48], [-1.83, 12.3, 40.85], [0.36, 12.74, 41.06], [0.36, 12.74, 38.73], [-1.83, 12.3, 38.79], [-1.83, 12.3, 36.54], [0.36, 12.74, 36.54], [0.36, 12.75, 34.26], [-1.84, 12.3, 34.31], [-1.82, 12.29, 32.08], [0.36, 12.76, 32.02], [0.39, 12.74, 29.94], [-1.85, 12.26, 29.82], [1.3, 6.06, 40.85], [3.49, 6.51, 41.06], [3.49, 6.51, 38.73], [1.3, 6.06, 38.79], [1.3, 6.06, 36.54], [3.49, 6.5, 36.54], [3.49, 6.5, 34.26], [1.29, 6.06, 34.3], [1.28, 6.08, 32.06], [3.48, 6.49, 32.03], [3.44, 6.43, 29.86], [1.29, 6.06, 29.73], [-1.21, 7.85, 40.85], [0.98, 8.29, 41.06], [0.99, 8.29, 38.73], [-1.21, 7.84, 38.79], [-1.21, 7.84, 36.54], [0.99, 8.29, 36.54], [0.98, 8.28, 34.27], [-1.21, 7.84, 34.31], [-1.2, 7.85, 32.07], [0.98, 8.3, 32.06], [1.0, 8.31, 29.96], [-1.23, 7.86, 29.82], [-3.71, 9.63, 40.85], [-1.52, 10.07, 41.06], [-1.52, 10.07, 38.73], [-3.71, 9.62, 38.79], [-3.71, 9.62, 36.54], [-1.52, 10.07, 36.54], [-1.52, 10.07, 34.27], [-3.72, 9.62, 34.3], [-3.7, 9.62, 32.07], [-1.52, 10.07, 32.06], [-1.56, 10.07, 29.88], [-3.73, 9.64, 29.75], [-0.58, 3.39, 40.85], [1.61, 3.83, 41.06], [1.61, 3.83, 38.73], [-0.58, 3.39, 38.79], [-0.58, 3.38, 36.54], [1.61, 3.83, 36.54], [1.61, 3.84, 34.26], [-0.58, 3.39, 34.3], [-0.61, 3.41, 32.08], [1.61, 3.84, 32.04], [1.61, 3.85, 29.97], [-0.55, 3.44, 29.79], [-3.08, 5.17, 40.85], [-0.9, 5.61, 41.06], [-0.89, 5.61, 38.73], [-3.08, 5.17, 38.79], [-3.08, 5.17, 36.54], [-0.89, 5.61, 36.54], [-0.9, 5.62, 34.26], [-3.09, 5.17, 34.3], [-3.06, 5.14, 32.06], [-0.9, 5.63, 32.03], [-0.93, 5.62, 29.85], [-3.12, 5.14, 29.77], [0.05, 14.98, 40.85], [-3.4, 7.4, 41.06], [-3.4, 7.4, 38.73], [0.05, 14.97, 38.79], [0.05, 14.97, 36.54], [-3.4, 7.4, 36.54], [-3.4, 7.4, 34.24], [0.04, 14.97, 34.28], [0.0, 15.0, 32.04], [-3.41, 7.39, 32.02], [-3.39, 7.4, 29.95], [0.06, 14.98, 29.68], [3.18, 8.74, 40.85], [-0.27, 1.16, 41.06], [-0.27, 1.16, 38.73], [3.18, 8.73, 38.79], [3.18, 8.73, 36.54], [-0.27, 1.16, 36.54], [-0.27, 1.16, 34.26], [3.17, 8.73, 34.31], [3.18, 8.72, 32.07], [-0.27, 1.18, 32.03], [-0.26, 1.22, 29.91], [3.14, 8.66, 29.82], [0.67, 10.52, 40.85], [2.86, 10.96, 41.06], [2.86, 10.96, 38.73], [0.67, 10.52, 38.79], [0.67, 10.52, 36.54], [2.86, 10.96, 36.54], [2.86, 10.97, 34.26], [0.67, 10.52, 34.3], [0.66, 10.52, 32.05], [2.86, 10.94, 32.01], [2.87, 10.92, 29.86], [0.7, 10.52, 29.74]], "relaxed_positions_A": [[-1.46, 9.68, 6.94], [-0.38, 3.82, 7.6], [-0.4, 7.75, 7.66], [3.95, 5.89, 7.09], [1.4, 7.71, 9.16], [-2.82, 9.8, 9.11], [2.81, 5.79, 9.19], [1.41, 3.87, 9.33], [-1.42, 13.75, 11.14], [-0.02, 7.84, 11.26], [-0.02, 3.8, 11.26], [-1.45, 9.91, 11.29], [1.41, 3.74, 13.15], [2.82, 5.83, 13.24], [-2.82, 9.84, 13.24], [1.41, 7.92, 13.32], [-1.41, 9.78, 15.16], [0.0, 3.85, 15.24], [0.0, 7.86, 15.24], [-1.41, 13.97, 15.33], [1.41, 7.8, 17.16], [-2.82, 9.9, 17.25], [2.82, 5.89, 17.25], [1.41, 3.97, 17.33], [-1.41, 13.85, 19.17], [0.0, 7.92, 19.25], [0.0, 3.91, 19.25], [-1.41, 10.01, 19.34], [1.41, 3.85, 21.17], [2.82, 5.94, 21.26], [-2.82, 9.95, 21.26], [-4.23, 8.03, 21.34], [-1.44, 9.89, 23.19], [-0.03, 3.96, 23.23], [-0.05, 7.98, 23.21], [-1.38, 14.05, 23.34], [1.4, 7.91, 25.06], [-2.82, 9.95, 25.32], [2.77, 6.02, 25.19], [1.45, 4.05, 25.28], [3.89, 5.91, 27.24], [-0.24, 15.89, 27.21], [-0.27, 4.05, 26.82], [-1.31, 10.1, 27.29], [4.18, 9.68, 6.94], [-0.38, 11.84, 7.6], [5.23, 7.75, 7.66], [-1.68, 5.89, 7.09], [-4.23, 7.71, 9.16], [2.82, 9.8, 9.11], [-2.83, 5.79, 9.19], [1.41, 11.9, 9.33], [-1.42, 5.73, 11.14], [-0.02, 15.86, 11.26], [-0.02, 11.82, 11.26], [4.18, 9.91, 11.29], [1.41, 11.76, 13.15], [-2.82, 5.83, 13.24], [2.82, 9.84, 13.24], [-4.23, 7.92, 13.32], [4.23, 9.78, 15.16], [0.0, 11.88, 15.24], [0.0, 15.89, 15.24], [-1.41, 5.95, 15.33], [-4.23, 7.8, 17.16], [2.82, 9.9, 17.25], [-2.82, 5.89, 17.25], [1.41, 11.99, 17.33], [-1.41, 5.83, 19.17], [0.0, 15.94, 19.25], [0.0, 11.93, 19.25], [4.23, 10.01, 19.34], [1.41, 11.87, 21.17], [-2.82, 5.94, 21.26], [2.82, 9.95, 21.26], [1.41, 8.03, 21.34], [4.22, 9.88, 23.19], [0.03, 11.95, 23.29], [-0.0, 15.99, 23.27], [-1.44, 6.06, 23.38], [-4.27, 7.9, 25.25], [2.82, 9.96, 25.3], [-2.84, 5.99, 25.33], [1.44, 12.1, 25.4], [-1.41, 5.99, 27.23], [0.14, 8.0, 27.22], [-0.2, 12.12, 27.12], [-1.47, 2.17, 27.49], [-1.81, 12.3, 40.9], [0.38, 12.74, 41.11], [0.39, 12.74, 38.78], [-1.81, 12.3, 38.84], [-1.81, 12.3, 36.58], [0.38, 12.74, 36.58], [0.39, 12.74, 34.33], [-1.8, 12.3, 34.38], [-1.79, 12.3, 32.14], [0.39, 12.74, 32.08], [0.43, 12.73, 29.99], [-1.81, 12.28, 29.92], [1.32, 6.06, 40.9], [3.51, 6.51, 41.11], [3.52, 6.51, 38.78], [1.32, 6.06, 38.84], [1.32, 6.06, 36.58], [3.52, 6.5, 36.58], [3.52, 6.49, 34.32], [1.32, 6.06, 34.37], [1.33, 6.08, 32.14], [3.51, 6.5, 32.1], [3.49, 6.46, 29.92], [1.32, 6.05, 29.83], [-1.18, 7.85, 40.9], [1.01, 8.29, 41.11], [1.01, 8.29, 38.78], [-1.18, 7.84, 38.84], [-1.18, 7.84, 36.58], [1.01, 8.29, 36.58], [1.0, 8.29, 34.35], [-1.18, 7.84, 34.38], [-1.16, 7.85, 32.14], [1.01, 8.29, 32.1], [1.03, 8.3, 29.99], [-1.2, 7.85, 29.91], [-3.69, 9.63, 40.9], [-1.5, 10.07, 41.11], [-1.49, 10.07, 38.78], [-3.68, 9.63, 38.84], [-3.69, 9.62, 36.58], [-1.49, 10.07, 36.58], [-1.5, 10.09, 34.33], [-3.69, 9.63, 34.37], [-3.67, 9.62, 32.14], [-1.49, 10.07, 32.12], [-1.53, 10.08, 29.94], [-3.69, 9.64, 29.83], [-0.55, 3.39, 40.9], [1.63, 3.83, 41.11], [1.64, 3.83, 38.78], [-0.55, 3.39, 38.84], [-0.55, 3.39, 36.58], [1.64, 3.83, 36.58], [1.63, 3.83, 34.33], [-0.55, 3.38, 34.38], [-0.56, 3.41, 32.14], [1.64, 3.84, 32.09], [1.63, 3.85, 30.02], [-0.53, 3.42, 29.92], [-3.06, 5.17, 40.9], [-0.87, 5.61, 41.11], [-0.87, 5.61, 38.78], [-3.06, 5.17, 38.84], [-3.06, 5.17, 36.58], [-0.87, 5.61, 36.58], [-0.87, 5.6, 34.33], [-3.06, 5.17, 34.37], [-3.05, 5.16, 32.14], [-0.87, 5.62, 32.1], [-0.9, 5.6, 29.94], [-3.07, 5.14, 29.88], [0.07, 14.98, 40.9], [-3.37, 7.4, 41.11], [-3.37, 7.4, 38.78], [0.07, 14.97, 38.84], [0.07, 14.97, 36.58], [-3.37, 7.4, 36.58], [-3.37, 7.4, 34.32], [0.07, 14.97, 34.36], [0.05, 14.98, 32.12], [-3.37, 7.4, 32.08], [-3.35, 7.41, 30.01], [0.09, 14.99, 29.75], [3.2, 8.74, 40.9], [-0.24, 1.16, 41.11], [-0.24, 1.16, 38.78], [3.2, 8.73, 38.84], [3.2, 8.73, 36.58], [-0.24, 1.16, 36.58], [-0.24, 1.17, 34.32], [3.2, 8.73, 34.38], [3.2, 8.72, 32.13], [-0.24, 1.16, 32.1], [-0.22, 1.18, 30.0], [3.18, 8.7, 29.92], [0.7, 10.52, 40.9], [2.89, 10.96, 41.11], [2.89, 10.96, 38.78], [0.7, 10.52, 38.84], [0.7, 10.52, 36.58], [2.89, 10.96, 36.58], [2.89, 10.96, 34.33], [0.7, 10.52, 34.37], [0.7, 10.51, 32.14], [2.89, 10.96, 32.09], [2.9, 10.93, 29.93], [0.72, 10.52, 29.83]], "largest_force_eV_per_A": 0.057}, "notes_on_the_results": {"known_limit": "Against measurements of liquid metals on crystals with a gap, this method's works of separation did worse than predicting no change. They are those of ideal, clean faces, and can be many times the measured ones, above all on diamond, SiC and nitrides. "}, "run_times": ["structure search with the learned potential PET-MAD and D3 (196 atoms): 340 s on 16 vCPUs (AMD EPYC).", "r²SCAN+rVV10 potentials and edges of a bulk crystal in our DFT code (4 atoms): 5 s on 16 vCPUs (AMD EPYC).", "HSE06 band edges of a bulk crystal in our DFT code (4 atoms): 8 s on 16 vCPUs (AMD EPYC).", "r²SCAN+rVV10 relaxation of a slab in our DFT code, 3 runs (88 to 196 atoms): 58 to 1,433 s each on 16 vCPUs (AMD EPYC, Intel Xeon).", "r²SCAN+rVV10 single point of a slab in our DFT code (196 atoms): 323 s on 60 vCPUs (Intel Xeon).", "r²SCAN+rVV10 single point of a slab in our DFT code, 2 runs (88 to 108 atoms): 90 to 118 s each on 16 vCPUs (AMD EPYC, Intel Xeon)."]}